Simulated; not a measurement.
{"material": "P6₃/mmc MoS₂(0001) on Cmcm CaPtO₃(010)", "family": "junctions of semiconductors and insulators", "design": {"substrate": "CaPtO3", "film": "MoS2", "fit": 1}, "method": "One abrupt interface between two stoichiometric slabs in vacuum, at 0 K, with the film strained to the substrate. Indices are on the axes of each space group's standard setting. Each crystal was relaxed beforehand in r²SCAN+rVV10 in VASP. The learned potential PET-MAD ranked its faces and endings, and with D3 chose the arrangement, and but for magnetic metals and some other magnets set the film's thinning and inner displacements and each slab's far face, which DFT holds as they are. r²SCAN+rVV10 in our DFT code (PAW, 480 eV, dipole correction) relaxed up to 6 Å on each side of the interface, and the same atoms of each slab alone, for up to three pairs of endings. The values are those of the pair with the highest work of separation less the cost of its two cuts, which is the potential's less what the bare slabs gain in DFT. Band edges are those of the unstrained bulk crystals in HSE06, plus any spin–orbit shift from r²SCAN in VASP, lined up by the atoms' potentials in each slab's middle, and followed to the interface along any field there.", "check_against_measurements": {"summary": "The valence offsets were compared with published measurements on 103 pairs, whatever face was measured, and the conduction offsets on 40, many of them derived from measured gaps. They were 0.91 and 0.93 eV off (root mean square). Half of the valence offsets were within 0.38 eV, but 19 missed by over 1 eV, and the worst by 3.9 eV. Sorted afterwards, those with a face that is said to be made neutral by a partly filled plane, or with a warning of a field, did no better than predicting no change, and those with a gap of over 6 eV were about 1.2 eV off. The work and the dipole are unchecked. About a fifth of the library was added after this comparison: most of its magnets, ordered alloys and semimetals, every crystal of over 24 atoms, and those with Pr, Nd or a noble gas.", "properties": {"valence offset": {"bar": "missed, with a mean error in a change of 0.92 eV, against a bar of 0.35 and 1.76 for predicting no change", "least_change_taken_as_resolved": "0.95 eV"}, "conduction offset": {"bar": "missed, with a mean error in a change of 0.70 eV, against a bar of 0.35 and 1.42 for predicting no change", "least_change_taken_as_resolved": "0.95 eV"}}}, "known_limit": "Our DFT code often warns that a k-mesh, which is shifted off Γ, lacks the crystal's symmetry. For 107 bulk crystals with that warning, the HSE06 gaps were within 0.1 eV of VASP's. Its effect on the slabs is untested.", "warnings": ["Nothing tests how far the two crystals would react in time, or whether this interface could be grown. Other faces, endings or oxygen contents can give very different values."], "caution": "Some of these results are doubtful; see the notes after them.", "substrate": {"formula": "CaPtO3", "space_group": "Cmcm", "lattice_lengths_A": [3.142, 9.849, 7.357], "face": "(010)", "cells_in_the_ending": 1, "outer_planes_before_relaxing": "Ca, O₂ at 1.2 Å, O at 1.7 Å, Pt₂ at 2.5 Å (the cut goes through a plane of Ca₂, and leaves it partly filled, with Ca)", "on_the_relaxed_bare_face": "each element's outermost atom lies at a depth of 0.0 Å for Ca, 0.8 Å for O and 2.1 Å for Pt", "hse06_gap_eV": 3.11, "r2scan_rvv10_gap_without_spin_orbit_coupling_eV": 1.64, "spin_orbit_coupling_included": true, "bare_ionisation_energy_eV": 2.81, "bare_electron_affinity_eV": -0.3}, "film": {"formula": "MoS2", "space_group": "P6_3/mmc", "lattice_lengths_A": [3.175, 3.175, 12.402], "face": "(0001)", "cells_in_the_ending": 1, "outer_planes_before_relaxing": "S, Mo at 1.6 Å", "on_the_relaxed_bare_face": "each element's outermost atom lies at a depth of 0.0 Å for S and 1.6 Å for Mo", "note": "The lattice lengths are the unstrained crystal's, and the bare levels the strained film's.", "hse06_gap_eV": 1.45, "r2scan_rvv10_gap_without_spin_orbit_coupling_eV": 1.01, "spin_orbit_coupling_included": true, "bare_ionisation_energy_eV": 5.72, "bare_electron_affinity_eV": 4.27}, "fit": "8 cells of MoS₂(0001) on 3 of CaPtO₃(010), with [11-20] along [100], in 69.3 Å² and 246 atoms; the film is strained by +0.3% and −1.0% in the plane and +0.8% along its normal", "values": {"valence_offset_eV": -0.1, "conduction_offset_eV": -1.76, "work_of_separation_J_per_m2": 0.71, "shortest_distance_across_A": 2.82, "interface_dipole_eV": 2.81, "alignment": "between types I and II, as the two valence edges are nearly level"}, "standard_errors": {}, "definitions": {"valence_offset_eV": "The film's valence edge less the substrate's.", "conduction_offset_eV": "The film's conduction edge less the substrate's.", "work_of_separation_J_per_m2": "The energy to part the interface into two relaxed slabs, with the film still strained.", "shortest_distance_across_A": "The shortest distance between an atom of the substrate and one of the film.", "interface_dipole_eV": "How far joining raises the film's levels against the substrate's, from where a common vacuum level puts them."}, "search": ["the learned potential PET-MAD, with D3's dispersion, relaxed 32 placings of 3 pairs of endings, and has a work of separation of 1.01 J/m² for this one", "CaPtO₃ ends, before relaxing and in one cell of its face, in Ca, O₂ at 1.2 Å, O at 1.7 Å, Pt₂ at 2.5 Å (the cut goes through a plane of Ca₂, and leaves it partly filled, with Ca)", "MoS₂ ends, before relaxing and in one cell of its face, in S, Mo at 1.6 Å"], "other_endings": ["in the same DFT with CaPtO₃ ending in Ca, O₂ at 1.2 Å, O at 1.6 Å, Pt₂ at 2.5 Å (the cut goes through a plane of Ca₂, and leaves it partly filled, with Ca), which ranks 0.08 J/m² behind: valence offset +0.34 eV, conduction offset −1.32 eV, dipole +2.37 eV and work of separation 0.72 J/m², with a bare ionisation energy of 3.69 eV for CaPtO₃ and S–Ca nearest across (its joined cell's furthest atom, of Ca, moved 0.55 Å; less sure, for a field in a slab, next to no gap in the joined cell and states deep in a bare slab's gap)", "in the same DFT with CaPtO₃ ending in O, Pt at 1.3 Å, O at 2.1 Å, O at 2.5 Å (the cut goes through a plane of O₂, and leaves it partly filled, with O), which ranks 0.54 J/m² behind: valence offset +2.23 eV, conduction offset +0.57 eV, dipole −1.08 eV and work of separation 0.22 J/m², with a bare ionisation energy of 9.03 eV for CaPtO₃ and S–O nearest across (its joined cell's furthest atom, of O, moved 0.35 Å; less sure, for charge in r²SCAN's own bands and states deep in a bare slab's gap)"], "bonding": "shortest distance across 2.82 Å (S–Ca, the film's atom first); contacts within 1.17 times their covalent radii and 0.7 Å of both atoms' shortest: S–Ca 10.1 per nm² at 2.82–3.22 Å", "structure": {"cell_A": [[3.142, 0.0, 0.0], [0.0, 22.071, 0.0], [0.0, 0.0, 61.44]], "symbols": "Ca O O O Pt Pt O O O Ca Ca O O O Pt Pt O O O Ca Ca O O O Pt Pt O O O Ca Ca O O O Pt Pt O O O Ca Ca O O O Pt Pt O O O Ca Ca O O O Pt Pt O O O Ca Ca O O O Pt Pt O O O Ca Ca O O O Pt Pt O O O Ca Ca O O O Pt Pt O O O Ca Ca O O O Pt Pt O O O Ca Ca O O O Pt Pt O O O Ca Ca O O O Pt Pt O O O Ca Ca O O O Pt Pt O O O Ca Ca O O O Pt Pt O O O Ca Ca O O O Pt Pt O O O Ca S Mo S S Mo S S Mo S S Mo S S Mo S S Mo S S Mo S S Mo S S Mo S S Mo S S Mo S S Mo S S Mo S S Mo S S Mo S S Mo S S Mo S S Mo S S Mo S S Mo S S Mo S S Mo S S Mo S S Mo S S Mo S S Mo S S Mo S S Mo S S Mo S S Mo S S Mo S S Mo S", "substrate_atoms": 150, "positions_from_the_learned_potential_A": [[1.56, 1.84, 6.62], [1.57, 7.08, 7.45], [1.57, 3.95, 7.45], [3.14, 1.84, 8.01], [0.0, 3.73, 8.73], [0.0, 22.02, 8.73], [0.0, 5.52, 9.54], [1.57, 0.29, 10.02], [1.57, 3.39, 10.01], [3.14, 1.84, 11.17], [1.57, 5.52, 11.21], [0.0, 7.01, 12.39], [0.0, 4.03, 12.39], [1.57, 1.84, 12.84], [1.57, 3.68, 13.66], [1.57, 0.0, 13.66], [1.57, 5.52, 14.48], [0.0, 0.35, 14.93], [0.0, 3.33, 14.93], [1.57, 1.84, 16.11], [0.0, 5.52, 16.14], [1.57, 7.01, 17.31], [1.57, 4.03, 17.31], [0.0, 1.84, 17.77], [0.0, 3.68, 18.59], [0.0, 0.0, 18.59], [0.0, 5.52, 19.4], [1.57, 0.35, 19.86], [1.57, 3.33, 19.86], [3.14, 1.84, 21.04], [1.57, 5.52, 21.06], [0.0, 7.01, 22.24], [0.0, 4.03, 22.24], [1.57, 1.84, 22.69], [1.57, 3.68, 23.51], [1.57, 0.0, 23.51], [1.57, 5.52, 24.33], [0.0, 0.35, 24.78], [0.0, 3.33, 24.78], [1.56, 1.84, 26.0], [3.14, 5.51, 26.02], [1.56, 7.03, 27.16], [1.55, 3.98, 27.17], [3.12, 1.84, 27.67], [3.11, 3.64, 28.47], [3.11, 0.03, 28.46], [3.08, 5.51, 29.21], [1.54, 0.26, 29.71], [1.54, 3.39, 29.72], [1.5, 5.52, 30.68], [1.56, 9.2, 6.62], [1.57, 14.44, 7.45], [1.57, 11.31, 7.45], [3.14, 9.2, 8.01], [0.0, 11.08, 8.73], [0.0, 7.31, 8.73], [0.0, 12.87, 9.54], [1.57, 7.65, 10.02], [1.57, 10.74, 10.01], [3.14, 9.2, 11.17], [1.57, 12.87, 11.21], [0.0, 14.37, 12.39], [0.0, 11.38, 12.39], [1.57, 9.2, 12.84], [1.57, 11.04, 13.66], [1.57, 7.36, 13.66], [1.57, 12.87, 14.48], [0.0, 7.7, 14.93], [0.0, 10.69, 14.93], [1.57, 9.2, 16.11], [0.0, 12.87, 16.14], [1.57, 14.37, 17.31], [1.57, 11.38, 17.31], [0.0, 9.2, 17.77], [0.0, 11.04, 18.59], [0.0, 7.36, 18.59], [0.0, 12.87, 19.4], [1.57, 7.7, 19.86], [1.57, 10.69, 19.86], [3.14, 9.2, 21.04], [1.57, 12.87, 21.06], [0.0, 14.37, 22.24], [0.0, 11.38, 22.24], [1.57, 9.2, 22.69], [1.57, 11.04, 23.51], [1.57, 7.36, 23.51], [1.57, 12.87, 24.33], [0.0, 7.7, 24.78], [0.0, 10.69, 24.78], [1.57, 9.18, 25.98], [0.01, 12.87, 26.01], [1.6, 14.42, 27.12], [1.61, 11.32, 27.12], [0.0, 9.17, 27.65], [0.04, 10.99, 28.42], [3.13, 7.38, 28.46], [0.11, 12.88, 29.11], [1.56, 7.63, 29.71], [1.61, 10.75, 29.67], [1.69, 12.9, 30.54], [1.56, 16.55, 6.62], [1.57, 21.79, 7.45], [1.57, 18.67, 7.45], [3.14, 16.55, 8.01], [0.0, 18.44, 8.73], [0.0, 14.67, 8.73], [0.0, 20.23, 9.54], [1.57, 15.01, 10.02], [1.57, 18.1, 10.01], [3.14, 16.55, 11.17], [1.57, 20.23, 11.21], [0.0, 21.72, 12.39], [0.0, 18.74, 12.39], [1.57, 16.55, 12.84], [1.57, 18.39, 13.66], [1.57, 14.71, 13.66], [1.57, 20.23, 14.48], [0.0, 15.06, 14.93], [0.0, 18.04, 14.93], [1.57, 16.55, 16.11], [0.0, 20.23, 16.14], [1.57, 21.72, 17.31], [1.57, 18.74, 17.31], [0.0, 16.55, 17.77], [0.0, 18.39, 18.59], [0.0, 14.71, 18.59], [0.0, 20.23, 19.4], [1.57, 15.06, 19.86], [1.57, 18.04, 19.86], [3.14, 16.55, 21.04], [1.57, 20.23, 21.06], [0.0, 21.72, 22.24], [0.0, 18.74, 22.24], [1.57, 16.55, 22.69], [1.57, 18.39, 23.51], [1.57, 14.71, 23.51], [1.57, 20.23, 24.33], [0.0, 15.06, 24.78], [0.0, 18.04, 24.78], [1.57, 16.56, 25.97], [3.14, 20.24, 26.02], [1.54, 21.77, 27.16], [1.56, 18.71, 27.14], [0.0, 16.57, 27.62], [3.13, 18.36, 28.43], [0.04, 14.76, 28.4], [3.08, 20.23, 29.19], [1.61, 15.01, 29.66], [1.56, 18.1, 29.68], [1.5, 20.2, 30.65], [2.83, 19.16, 54.82], [1.26, 18.24, 53.26], [2.83, 19.16, 51.7], [1.26, 18.25, 48.65], [2.83, 19.17, 47.09], [1.26, 18.25, 45.53], [2.83, 19.17, 42.4], [1.26, 18.25, 40.84], [2.83, 19.17, 39.29], [1.26, 18.28, 36.28], [2.84, 19.18, 34.72], [1.26, 18.24, 33.16], [1.26, 16.4, 54.82], [2.83, 15.48, 53.26], [1.26, 16.4, 51.7], [2.83, 15.49, 48.65], [1.26, 16.41, 47.09], [2.83, 15.49, 45.53], [1.26, 16.41, 42.4], [2.83, 15.49, 40.84], [1.26, 16.41, 39.29], [2.81, 15.54, 36.32], [1.25, 16.42, 34.74], [2.81, 15.48, 33.19], [2.83, 13.64, 54.82], [1.26, 12.72, 53.26], [2.83, 13.64, 51.7], [1.26, 12.73, 48.65], [2.83, 13.65, 47.09], [1.26, 12.73, 45.53], [2.83, 13.65, 42.4], [1.26, 12.73, 40.84], [2.83, 13.65, 39.29], [1.23, 12.74, 36.36], [2.8, 13.69, 34.81], [1.21, 12.74, 33.3], [1.26, 10.88, 54.82], [2.83, 9.96, 53.26], [1.26, 10.89, 51.7], [2.83, 9.97, 48.65], [1.26, 10.89, 47.09], [2.83, 9.97, 45.53], [1.26, 10.89, 42.4], [2.83, 9.97, 40.84], [1.26, 10.89, 39.29], [2.81, 9.95, 36.34], [1.24, 10.88, 34.79], [2.82, 10.01, 33.2], [2.83, 8.13, 54.82], [1.26, 7.2, 53.26], [2.83, 8.13, 51.7], [1.26, 7.21, 48.65], [2.83, 8.13, 47.09], [1.26, 7.21, 45.53], [2.83, 8.14, 42.4], [1.26, 7.21, 40.84], [2.83, 8.14, 39.29], [1.26, 7.21, 36.27], [2.83, 8.16, 34.73], [1.26, 7.27, 33.15], [1.26, 5.37, 54.82], [2.83, 4.44, 53.26], [1.26, 5.37, 51.7], [2.83, 4.45, 48.65], [1.26, 5.37, 47.09], [2.83, 4.45, 45.53], [1.26, 5.38, 42.4], [2.83, 4.45, 40.84], [1.26, 5.38, 39.29], [2.85, 4.46, 36.23], [1.28, 5.4, 34.68], [2.87, 4.47, 33.12], [2.83, 2.61, 54.82], [1.26, 1.68, 53.26], [2.83, 2.61, 51.7], [1.26, 1.69, 48.65], [2.83, 2.62, 47.09], [1.26, 1.69, 45.53], [2.83, 2.62, 42.4], [1.26, 1.69, 40.84], [2.83, 2.62, 39.29], [1.28, 1.72, 36.23], [2.85, 2.62, 34.66], [1.29, 1.71, 33.09], [1.26, 21.92, 54.82], [2.83, 21.0, 53.26], [1.26, 21.92, 51.7], [2.83, 21.0, 48.65], [1.26, 21.93, 47.09], [2.83, 21.0, 45.53], [1.26, 21.93, 42.4], [2.83, 21.01, 40.84], [1.26, 21.93, 39.29], [2.85, 21.04, 36.25], [1.29, 21.97, 34.68], [2.87, 21.01, 33.14]], "relaxed_positions_A": [[1.56, 1.84, 6.62], [1.57, 7.08, 7.45], [1.57, 3.95, 7.45], [3.14, 1.84, 8.01], [0.0, 3.73, 8.73], [0.0, 22.02, 8.73], [0.0, 5.52, 9.54], [1.57, 0.29, 10.02], [1.57, 3.39, 10.01], [3.14, 1.84, 11.17], [1.57, 5.52, 11.21], [0.0, 7.01, 12.39], [0.0, 4.03, 12.39], [1.57, 1.84, 12.84], [1.57, 3.68, 13.66], [1.57, 0.0, 13.66], [1.57, 5.52, 14.48], [0.0, 0.35, 14.93], [0.0, 3.33, 14.93], [1.57, 1.84, 16.11], [0.0, 5.52, 16.14], [1.57, 7.01, 17.31], [1.57, 4.03, 17.31], [0.0, 1.84, 17.77], [0.0, 3.68, 18.59], [0.0, 0.0, 18.59], [0.0, 5.52, 19.4], [1.57, 0.35, 19.86], [1.57, 3.33, 19.86], [3.14, 1.84, 21.04], [1.57, 5.52, 21.06], [0.0, 7.01, 22.24], [0.0, 4.03, 22.24], [1.57, 1.84, 22.69], [1.57, 3.68, 23.51], [1.57, 0.0, 23.51], [1.57, 5.52, 24.33], [0.0, 0.35, 24.78], [0.0, 3.33, 24.78], [1.56, 1.84, 25.97], [3.14, 5.51, 26.0], [1.56, 7.03, 27.15], [1.55, 3.98, 27.17], [3.13, 1.84, 27.65], [3.12, 3.64, 28.45], [3.11, 0.03, 28.45], [3.09, 5.51, 29.18], [1.54, 0.26, 29.7], [1.54, 3.39, 29.71], [1.52, 5.52, 30.63], [1.56, 9.2, 6.62], [1.57, 14.44, 7.45], [1.57, 11.31, 7.45], [3.14, 9.2, 8.01], [0.0, 11.08, 8.73], [0.0, 7.31, 8.73], [0.0, 12.87, 9.54], [1.57, 7.65, 10.02], [1.57, 10.74, 10.01], [3.14, 9.2, 11.17], [1.57, 12.87, 11.21], [0.0, 14.37, 12.39], [0.0, 11.38, 12.39], [1.57, 9.2, 12.84], [1.57, 11.04, 13.66], [1.57, 7.36, 13.66], [1.57, 12.87, 14.48], [0.0, 7.7, 14.93], [0.0, 10.69, 14.93], [1.57, 9.2, 16.11], [0.0, 12.87, 16.14], [1.57, 14.37, 17.31], [1.57, 11.38, 17.31], [0.0, 9.2, 17.77], [0.0, 11.04, 18.59], [0.0, 7.36, 18.59], [0.0, 12.87, 19.4], [1.57, 7.7, 19.86], [1.57, 10.69, 19.86], [3.14, 9.2, 21.04], [1.57, 12.87, 21.06], [0.0, 14.37, 22.24], [0.0, 11.38, 22.24], [1.57, 9.2, 22.69], [1.57, 11.04, 23.51], [1.57, 7.36, 23.51], [1.57, 12.87, 24.33], [0.0, 7.7, 24.78], [0.0, 10.69, 24.78], [1.57, 9.18, 25.95], [0.01, 12.87, 25.99], [1.59, 14.42, 27.11], [1.6, 11.32, 27.12], [0.0, 9.18, 27.62], [0.03, 10.98, 28.4], [3.13, 7.38, 28.43], [0.08, 12.88, 29.08], [1.56, 7.64, 29.68], [1.6, 10.75, 29.66], [1.66, 12.89, 30.5], [1.56, 16.55, 6.62], [1.57, 21.79, 7.45], [1.57, 18.67, 7.45], [3.14, 16.55, 8.01], [0.0, 18.44, 8.73], [0.0, 14.67, 8.73], [0.0, 20.23, 9.54], [1.57, 15.01, 10.02], [1.57, 18.1, 10.01], [3.14, 16.55, 11.17], [1.57, 20.23, 11.21], [0.0, 21.72, 12.39], [0.0, 18.74, 12.39], [1.57, 16.55, 12.84], [1.57, 18.39, 13.66], [1.57, 14.71, 13.66], [1.57, 20.23, 14.48], [0.0, 15.06, 14.93], [0.0, 18.04, 14.93], [1.57, 16.55, 16.11], [0.0, 20.23, 16.14], [1.57, 21.72, 17.31], [1.57, 18.74, 17.31], [0.0, 16.55, 17.77], [0.0, 18.39, 18.59], [0.0, 14.71, 18.59], [0.0, 20.23, 19.4], [1.57, 15.06, 19.86], [1.57, 18.04, 19.86], [3.14, 16.55, 21.04], [1.57, 20.23, 21.06], [0.0, 21.72, 22.24], [0.0, 18.74, 22.24], [1.57, 16.55, 22.69], [1.57, 18.39, 23.51], [1.57, 14.71, 23.51], [1.57, 20.23, 24.33], [0.0, 15.06, 24.78], [0.0, 18.04, 24.78], [1.57, 16.56, 25.94], [3.14, 20.24, 26.0], [1.55, 21.77, 27.16], [1.56, 18.71, 27.14], [0.0, 16.57, 27.6], [3.13, 18.36, 28.42], [0.03, 14.77, 28.39], [3.09, 20.23, 29.16], [1.6, 15.01, 29.64], [1.55, 18.1, 29.66], [1.51, 20.2, 30.61], [2.84, 19.18, 54.91], [1.26, 18.26, 53.35], [2.84, 19.19, 51.79], [1.26, 18.27, 48.74], [2.83, 19.19, 47.18], [1.26, 18.27, 45.62], [2.84, 19.19, 42.49], [1.26, 18.27, 40.93], [2.84, 19.19, 39.38], [1.27, 18.29, 36.26], [2.85, 19.19, 34.69], [1.27, 18.24, 33.14], [1.27, 16.42, 54.91], [2.84, 15.5, 53.35], [1.27, 16.43, 51.79], [2.83, 15.51, 48.74], [1.26, 16.43, 47.18], [2.83, 15.51, 45.62], [1.26, 16.43, 42.49], [2.84, 15.51, 40.93], [1.27, 16.43, 39.38], [2.83, 15.55, 36.32], [1.26, 16.42, 34.73], [2.83, 15.48, 33.18], [2.84, 13.67, 54.91], [1.26, 12.74, 53.35], [2.84, 13.67, 51.79], [1.26, 12.75, 48.74], [2.83, 13.67, 47.18], [1.26, 12.75, 45.62], [2.84, 13.68, 42.49], [1.26, 12.75, 40.93], [2.84, 13.68, 39.38], [1.24, 12.74, 36.35], [2.81, 13.7, 34.81], [1.23, 12.74, 33.28], [1.27, 10.91, 54.91], [2.84, 9.98, 53.35], [1.27, 10.91, 51.79], [2.83, 9.99, 48.74], [1.26, 10.91, 47.18], [2.83, 9.99, 45.62], [1.26, 10.92, 42.49], [2.84, 9.99, 40.93], [1.27, 10.92, 39.38], [2.83, 9.94, 36.33], [1.25, 10.88, 34.79], [2.83, 10.01, 33.19], [2.84, 8.15, 54.91], [1.26, 7.22, 53.35], [2.84, 8.15, 51.79], [1.26, 7.23, 48.74], [2.83, 8.16, 47.18], [1.26, 7.23, 45.62], [2.84, 8.16, 42.49], [1.26, 7.23, 40.93], [2.84, 8.16, 39.38], [1.27, 7.2, 36.26], [2.84, 8.15, 34.71], [1.27, 7.27, 33.13], [1.27, 5.39, 54.91], [2.84, 4.47, 53.35], [1.27, 5.39, 51.79], [2.83, 4.47, 48.74], [1.26, 5.4, 47.18], [2.83, 4.47, 45.62], [1.26, 5.4, 42.49], [2.84, 4.48, 40.93], [1.27, 5.4, 39.38], [2.86, 4.45, 36.21], [1.29, 5.41, 34.67], [2.87, 4.48, 33.09], [2.84, 2.63, 54.91], [1.26, 1.71, 53.35], [2.84, 2.63, 51.79], [1.26, 1.72, 48.74], [2.83, 2.64, 47.18], [1.26, 1.71, 45.62], [2.84, 2.64, 42.49], [1.26, 1.72, 40.93], [2.84, 2.64, 39.38], [1.29, 1.72, 36.2], [2.86, 2.62, 34.63], [1.29, 1.71, 33.06], [1.27, 21.94, 54.91], [2.84, 21.02, 53.35], [1.27, 21.94, 51.79], [2.83, 21.03, 48.74], [1.26, 21.95, 47.18], [2.83, 21.03, 45.62], [1.26, 21.95, 42.49], [2.84, 21.03, 40.93], [1.27, 21.95, 39.38], [2.86, 21.05, 36.22], [1.3, 21.97, 34.65], [2.88, 21.01, 33.1]], "largest_force_eV_per_A": 0.01}, "notes_on_the_results": {"warnings": ["Alone, the slab of CaPtO₃ has states deep in its gap, as a face that isn't fully reconstructed does. Its bare levels, the dipole and the work may therefore be far from a real surface's, and so may the line-up where the crystals hardly bond.", "The joined cell has next to no gap in r²SCAN, so the offsets depend on how the states there are filled."]}, "run_times": ["structure search with the learned potential PET-MAD and D3 (246 atoms): 565 s on 16 vCPUs (AMD EPYC).", "r²SCAN+rVV10 potentials and edges of a bulk crystal in our DFT code, 2 runs (6 to 10 atoms): 5 s each on 16 vCPUs (AMD EPYC, Intel Xeon).", "HSE06 band edges of a bulk crystal in our DFT code, 2 runs (6 to 10 atoms): 6 s each on 16 vCPUs (AMD EPYC).", "r²SCAN+rVV10 relaxation of a slab in our DFT code, 3 runs (246 atoms): 1,125 to 2,569 s each on 60 vCPUs (Intel Xeon).", "r²SCAN+rVV10 single point of a slab in our DFT code, 3 runs (246 atoms): 483 to 508 s each on 60 vCPUs (AMD EPYC, Intel Xeon).", "r²SCAN+rVV10 relaxation of a slab in our DFT code, 4 runs (96 to 150 atoms): 54 to 1,435 s each on 16 vCPUs (AMD EPYC, Intel Xeon).", "r²SCAN+rVV10 single point of a slab in our DFT code, 4 runs (96 to 150 atoms): 133 to 272 s each on 16 vCPUs (AMD EPYC, Intel Xeon)."]}